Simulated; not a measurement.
{"formula": "TiSnF6", "space_group": "C2/c", "property": "effective masses", "method": {"name": "r²SCAN without spin–orbit coupling or phonons, as the bare bands' conductivity masses, averaged over each edge's carriers at 300 K", "program": "The DFT code and BoltzTraP2 26.3.1"}, "notes": ["A carrier's mass is the harmonic mean over directions.", "The distance to the next band is the least at one k-point, among the states within 0.1 eV of the edge.", "A density-of-states mass gives the effective density of states at 300 K, and can lie under the conductivity mass where a band isn't parabolic.", "Coordinates of k are in the reciprocal axes of the conventional cell.", "The remaining notes are on the crystal's structure and ground state.", "The gap of a halide in r²SCAN is typically 25 to 35% too narrow, by our tests."], "caution": "Some of these results are doubtful; see the notes after them.", "values": {"electron_mass_mₑ": 25, "electron_masses_by_direction_mₑ": {"at 12° from a": 15, "at 12° from the normal to the ab plane": 34, "along b": 47}, "electron_density_of_states_mass_mₑ": 14, "effective_density_of_conduction_states_at_300_K_per_cm3": 1.3e+21, "conduction_bottom_at": "Γ", "distance_to_the_next_conduction_band_eV": 0.0, "hole_mass_mₑ": 1.7, "hole_masses_by_direction_mₑ": {"at 2° from the normal to the ab plane": 1.5, "at 2° from a": 1.6, "along b": 2.1}, "hole_density_of_states_mass_mₑ": 2.7, "effective_density_of_valence_states_at_300_K_per_cm3": 1.1e+20, "valence_top_at": "zone-boundary point k = (0.5, 0.5, −0.5)", "distance_to_the_next_valence_band_eV": 0.3}, "structure": {"cell": {"a": 9.748, "b": 5.015, "c": 9.907, "beta": 103.46}, "sites": [["Ti", "4c", 0.25, 0.25, 0], ["Sn", "4e", 0, 0.2419, 0.25], ["F", "8f", 0.0925, 0.417, 0.8781], ["F", "8f", 0.1435, 0.0523, 0.4975], ["F", "8f", 0.1868, 0.3753, 0.1545]], "relaxed_in": "r²SCAN", "starting_structure": "a guess, made by putting other elements into another crystal's structure, and relaxing or resizing it with learned potentials"}, "ground_state": {"method": "r²SCAN", "program": "dft", "energy_above_hull_meV_per_atom": 7, "magnetic_order": "none"}, "notes_on_the_results": {"notes": ["The remaining notes are on the crystal's structure and ground state.", "The crystal lies 7 meV per atom above another structure of this formula, one from our own calculations in space group P-1."], "on_the_method": {"known_error": "We have no test on bands as narrow as its electrons', whose masses depend strongly on the functional, and whose real carriers often hop as small polarons, while in our tests the holes' masses of nine semiconductors were 13% off HSE06's."}}, "run_times": {"this_property": ["r²SCAN single point with band energies, 5 runs (16 atoms, 50 k-points): from 7 s (bands at 78 k-points) to 25 s (bands at 320 k-points) on 16 vCPUs (AMD EPYC), summing to 76 s.", "BoltzTraP2, band interpolation and Boltzmann transport (16 atoms, 8 bands, 601 irreducible k-points): 11 s on 4 vCPUs (AMD EPYC).", "Together these used 21 vCPU-minutes."]}}